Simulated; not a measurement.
{"formula": "Nb10Ga6C", "space_group": "P-31m", "property": "Bader charges", "method": {"name": "r²SCAN, with Bader's analysis of the density", "program": "our DFT code", "known_error": "In our tests on over 100 crystals, our DFT code's and VASP's mean charges of an element differed by 0.01 e in the median, and by about 0.3 e at most, in perchlorates, where our DFT code's match a calculation with all the electrons."}, "notes": ["Sites are numbered by element in the order of the structure's list, and are given only where an element's atoms differ by 0.05 e or more.", "A Bader charge is not an oxidation state: in a salt it's usually smaller, and in an alloy it also counts how the atoms share the space.", "Our own script averages the atoms' charges, and gives any maximum of the density on a bond between two like atoms of a non-metal or metalloid to those atoms.", "Electrons between the atoms, as in an electride, count as an atom's unless the density has a maximum there."], "values": {"mean_charges_e": {"Nb": 0.82, "Ga": -1.06, "C": -1.88}, "charges_of_unlike_sites_e": {"Nb1": 0.67, "Nb2": 0.64, "Nb3": 0.94}, "mean_basin_volumes_Å3": {"Nb": 15.6, "Ga": 17.6, "C": 11.9}}, "structure": {"cell": {"a": 7.742, "c": 5.271}, "sites": [["Nb", "2c", "1/3", "2/3", 0], ["Nb", "2d", "1/3", "2/3", 0.5], ["Nb", "6k", 0.2364, 0, 0.2473], ["Ga", "6k", 0.4004, 0, 0.7462], ["C", "1a", 0, 0, 0]], "relaxed_in": "r²SCAN", "starting_structure": "a guess, made by putting other elements into another crystal's structure, and relaxing or resizing it with learned potentials"}, "ground_state": {"method": "r²SCAN", "program": "our DFT code", "energy_above_hull_meV_per_atom": 0, "magnetic_order": "none"}, "run_times": {"this_property": ["Our DFT code, r²SCAN single point with Bader charges (17 atoms, 490 k-points): 20 s on 16 vCPUs (AMD EPYC)."]}}